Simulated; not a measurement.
{"property": "binding of a point defect to a dislocation", "host": "Rh", "host_structure": "fcc", "dislocation": "1/2⟨110⟩ edge dislocation", "burgers_vector": "1/2⟨110⟩, 2.67 Å long", "line": "⟨112⟩", "glide_plane": "{111}", "defect": "Re in place of Rh", "series": ["Substitutes for Rh, and its vacancy, at the 1/2⟨110⟩ edge dislocation in Rh, by defect", "Re in place of Rh at the dislocations of Rh, by dislocation", "Substitutional Re at the 1/2⟨110⟩ edge dislocation in fcc elements, by host"], "definition": "The defect's energy in the perfect crystal less that at its best place found at the core, each over the same cell without it, so that a positive value means attraction. The defect is defined by the atoms added and removed, and may take any shape.", "cell": "A periodic cell of 744 atoms, 9.3 Å long along the line, has two straight dislocations of opposite sign. Each lies 24 Å from the nearest other, and the cell was strained to cancel its mean normal stresses across the line, which leaves shear stresses of up to 1.4 GPa. Like dislocations repeat every 42 Å on a glide plane, which makes a split or spread core narrower than a lone one. One dislocation takes the defect.", "method": "Plane-wave PAW DFT in our DFT code, at 0 K, with no vibrations or spin–orbit coupling. Every run has a cutoff of 330 eV (the middle of its fade, and below the program's default for many elements), with our DFT code's larger frozen core for Rh, and Gaussian smearing of 0.25 eV. PBEsol relaxed the structures, at its own lattice. The values in r²SCAN and RPBE are single points on those, scaled to each one's own volume. Each supercell's energy follows our DFT code's search for lower electronic states, magnetic ones included. The reference is a perfect supercell of 288 atoms with the same length along the line. Forces are under 0.02 eV/Å, with the atoms over 11 Å across the line from the defect held, on a 1×1×2 k-mesh that is shifted by a quarter step. Half-shifted meshes of 2×2×7 and 3×3×7 in the two cells, run from the same moments with no new search, change PBEsol's binding by -0.02 eV, which is added to each method's value. They also decide between places within 0.08 eV.", "search": "At the core the learned potential PET-MAD made 47 relaxations, from unlike sites and from random leaps. DFT relaxed 6 structures: the lowest of those and some sites picked for their strain or bonding. The perfect crystal was searched likewise, with 1 in DFT.", "known_errors": "This kind of calculation narrowly missed its check against measurements. r²SCAN gave 9 of 13 bindings within a factor of 1.5 (median error 18%), while H in Al, N in Fe, O in Ta and Ag in Al were 36 to 70% too weak. Differences between like cases had 13 of 16 signs right, but a median error of 53%, where 50% was allowed. That covers only the hosts Al, Fe, Ni, Cu, Ag, Ta and W. In a test with embedded-atom potentials, this cell bound a vacancy 16% more strongly in Al and 26% more strongly in Cu than a cell over twice as wide. In 5 DFT repeats, a line at least half as long again changed the binding by 0.015 eV (3%) on average. In 11 random cases, a search twice as wide and from another seed changed none by over 0.03 eV (3%). On nine bindings in Al, Cu, Mo and W, eight of them in smaller cells, r²SCAN in VASP differed by 0.012 eV (2%) on average, and by at most 0.035 eV (9%). On 27 in Al, Nb and Ta it differed by 0.029 eV (4%) on average, and most for Fe, whose moments differed too: by 0.12 eV (14%) in Ta, and by 0.23 eV in Nb, where our DFT code found no binding. In 58 tests of r²SCAN, PBEsol and RPBE on small cells, these settings gave forces within 0.5% of those at 600 eV with the default cores.", "binding_energy_eV": {"PBEsol": 0.16, "r²SCAN": 0.15, "RPBE": 0.11}, "agreement": "All find attraction. They span 0.05 eV, or 36% of their mean size.", "by_place": {"about": "PBEsol's binding at each unlike place that it relaxed, on the relaxations' mesh, plus the finer meshes' change of the best place's binding. So the other rows can be 0.1 eV off.", "columns": ["x from the core's middle (Å)", "y", "the clean site's volume (% over the crystal's)", "nearest atoms", "binding (eV)"], "rows": [[-2.7, 3.4, 4.8, "12 Rh at 2.61–2.80 Å", 0.16], [0.2, 1.3, 4.7, "12 Rh at 2.55–2.81 Å", 0.15], [18.4, -0.3, 0.0, "12 Rh at 2.65–2.66 Å", 0.01, "between the dislocations"], [-3.7, -3.1, -3.2, "12 Rh at 2.56–2.68 Å", -0.01], [-4.0, 1.3, 7.6, "12 Rh at 2.57–2.96 Å", -0.06], [-4.9, -0.9, -2.3, "11 Rh at 2.53–2.68 Å", -0.15]]}, "structures_in_PBEsol": {"about": "Of the main states. Atoms are given in Å from the guest, with z along the line, and at the core y normal to {111}. The crystal's nearest neighbours are 2.67 Å apart. A Löwdin charge depends on its basis, and suits only a comparison of the two places.", "clean_core": {"atoms_unlike_the_crystal's_by_common_neighbour_analysis_in_4.63_ang_of_line": {"hcp": 10, "other": 8}}, "at_the_core": {"ang_from_the_core's_middle": 4.3, "side": "away from the extra half-plane (stretched)", "clean_site's_Voronoi_volume_percent_over_the_crystal's": 4.8, "nearest_atoms": "12 Rh at 2.61–2.80 Å", "ang_off_its_site": 0.02, "host_atoms_that_moved_over_0.3_bonds": 0, "Lowdin_charge_e": 0.29, "moment_added_to_the_cell_muB": 0.0, "atoms": ["Re 0.00 0.00 0.00", "Rh 1.43 -2.10 -0.59", "Rh -1.45 -2.06 -0.68", "Rh -1.32 2.20 0.68", "Rh -1.40 0.05 2.26", "Rh 1.40 0.01 -2.28", "Rh 1.43 2.16 0.71", "Rh 1.40 0.02 2.31", "Rh 0.06 2.17 -1.60", "Rh 0.02 -2.10 1.69", "Rh -1.39 0.05 -2.31", "Rh -2.79 0.11 -0.05", "Rh 2.80 0.02 0.03", "Rh 0.00 -2.12 -2.95", "Rh 0.05 2.19 3.03", "Rh -2.94 -2.03 1.56", "Rh -2.74 2.27 -1.65", "Rh 2.87 2.15 -1.61", "Rh 2.85 -2.11 1.74"]}, "in_the_perfect_crystal": {"nearest_atoms": "12 Rh at 2.65 Å", "ang_off_its_site": 0.0, "host_atoms_that_moved_over_0.3_bonds": 0, "Lowdin_charge_e": 0.27, "moment_added_to_the_cell_muB": 0.0, "atoms": ["Re 0.00 0.00 0.00", "Rh 1.33 0.00 2.30", "Rh -1.33 0.00 2.30", "Rh 2.65 0.00 0.00", "Rh -1.33 0.00 -2.30", "Rh 1.33 -2.17 -0.77", "Rh 0.00 -2.17 1.53", "Rh 1.33 0.00 -2.30", "Rh -2.65 0.00 0.00", "Rh -1.33 2.17 0.77", "Rh -1.33 -2.17 -0.77", "Rh 1.33 2.17 0.77", "Rh 0.00 2.17 -1.53", "Rh -2.68 2.19 -1.55", "Rh 2.68 -2.19 1.55", "Rh -2.68 -2.19 1.55", "Rh 2.68 2.19 -1.55", "Rh 0.00 2.19 3.09", "Rh 0.00 -2.19 -3.10"]}}, "run_times": ["PBEsol relaxation of the host alone in the dipole's cell, with a search for lower electronic states, in our DFT code (744 atoms): 226 s on one H200.", "a search of a defect's sites and shapes, with the learned potential PET-MAD, 2 runs (288 to 744 atoms): 123 to 178 s each on 16 vCPUs (AMD EPYC).", "PBEsol relaxation of the defect in the dipole's cell, with a search for lower electronic states, in our DFT code, 6 runs (744 atoms): 225 to 231 s each on one H100.", "PBEsol single point of the host alone in the dipole's cell, on a finer mesh, in our DFT code (744 atoms): 194 s on one H200.", "PBEsol single point of the defect in the dipole's cell, on a finer mesh, in our DFT code, which lacked memory, which ended unfinished, 2 runs: 3 s each on 32 vCPUs (AMD EPYC).", "PBEsol single point of the host alone in the dipole's cell, on a finer mesh, in our DFT code (744 atoms): 136 s on one H100.", "PBEsol single point of the defect in the dipole's cell, on a finer mesh, in our DFT code, 2 runs (744 atoms): 233 to 234 s each on one H100.", "r²SCAN single point of the defect in the dipole's cell, with a search for lower electronic states, in our DFT code (744 atoms): 388 s on one H100.", "r²SCAN single point of the host alone in the dipole's cell, with a search for lower electronic states, in our DFT code (744 atoms): 344 s on one H200.", "RPBE single point of the defect in the dipole's cell, with a search for lower electronic states, in our DFT code (744 atoms): 214 s on one H100.", "RPBE single point of the host alone in the dipole's cell, with a search for lower electronic states, in our DFT code (744 atoms): 210 s on one H200.", "PBEsol relaxation of the host alone in the perfect supercell, with a search for lower electronic states, in our DFT code (288 atoms): 783 s on 16 vCPUs (AMD EPYC).", "PBEsol relaxation of the defect in the perfect supercell, with a search for lower electronic states, in our DFT code (288 atoms): 32 s on one H100.", "PBEsol single point of the host alone in the perfect supercell, on a finer mesh, in our DFT code (288 atoms): 35 s on one H200.", "PBEsol single point of the defect in the perfect supercell, on a finer mesh, in our DFT code (288 atoms): 31 s on one H100.", "r²SCAN single point of the defect in the perfect supercell, with a search for lower electronic states, in our DFT code (288 atoms): 44 s on one H100.", "r²SCAN single point of the host alone in the perfect supercell, with a search for lower electronic states, in our DFT code (288 atoms): 1,391 s on 16 vCPUs (AMD EPYC).", "RPBE single point of the defect in the perfect supercell, with a search for lower electronic states, in our DFT code (288 atoms): 28 s on one H100.", "RPBE single point of the host alone in the perfect supercell, with a search for lower electronic states, in our DFT code (288 atoms): 789 s on 16 vCPUs (AMD EPYC)."]}